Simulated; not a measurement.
{"series": "Wet etching by H₂O₂ with F⁻, as an oxidant, with 3 further water molecules: SiF₃ bound to a bridging C", "what_changes": "the group that leaves", "about": "These values are gathered from the members' own records, and the series may have further members that aren't given here. A pair of members is compared in the methods that have both. The methods disagree on it if two put it in opposite orders, each by more than any stated margin, and it's otherwise too close to tell if one is within that margin. Signs are counted likewise. A percentage is null where the mean size is within the margin. Agreement between methods doesn't show that they're right.", "quantities": [{"quantity": "the free-energy barrier at 25 °C, in kJ/mol, as the largest rise from the separate reactants, their complex or an intermediate", "methods_and_checks": ["Each cluster is a free molecule, whose name gives the bond that breaks after a dash, or as atoms 1 and 2 of its SMILES, and one step's rate isn't a film's etch rate. The functionals' values are def2-TZVPD single points by PySCF 2.15.1, in SMD water unless another continuum is named, on B3LYP-D4's structures, which a learned potential proposed, and with B3LYP-D4's vibrations. Any CCSD(T) is Psi4 1.11's DLPNO, with MP2's correction to the basis limit and ωB97M-V's solvation. The separate reactants are the cluster alone, and the etchant with its waters, each at 1 mol/L but for water, which is pure. Every method's barrier is along the path whose top is the lowest found by ωB97M-V, though it may start from a minimum beside that path, and every method's highest free energy is on that same path, which needn't be the lowest by the other methods. These calculations missed their check against measurements. ωB97M-V's barriers are 13 kJ/mol (17%) off on average for molecules in water, and order 49 of 53 clearly different pairs rightly, but its differences are about as far off as the measured ones are large. Against films' etch rates it's 27 kJ/mol (30%) off for Si, Ge and their compounds, and 44 (54%) too low for metals' oxides. It orders only 24 of 35 clear pairs of films rightly, and wrongly makes nitride faster than silica in dilute HF, and Ge slower than Si in H₂O₂.", "In our oxidations by peroxides, ωB97M-V is on average 14 kJ/mol (about 12% of the barrier) above CCSD(T) at 100 highest saddles whose O–O is over 1.7 Å, by up to 49, but on average level with it at 292 shorter ones. So a barrier with a long O–O is probably too high, and its choice between two mechanisms with unlike O–O lengths is unreliable.", "The products' complex is the lowest oxidised form that was found, which may lie further steps beyond the last saddle.", "The etchant's parts start together, and the cost of bringing them together from a dilute bath is left out."], "members": [{"member": "SiF₃–CH₃", "note": "Oxidation in several steps. Its zero leaves out the coming together of F⁻ and H₂O₂ from a dilute bath, whose free energy is −6 kJ/mol by ωB97M-V at 1 mol/L, from three waters round each.", "ωB97M-V": 146.8, "PBE0-D3(BJ)": 137.6, "r²SCAN-D4": 92.0, "LC-ωPBE-D3(BJ)": 174.1, "CCSD(T)": 149.9, "ωB97M-V in C-PCM": 140.1}, {"member": "SiF₃–CH₂SiH₃", "note": "Oxidation in several steps. Its zero leaves out the coming together of F⁻ and H₂O₂ from a dilute bath, whose free energy is −6 kJ/mol by ωB97M-V at 1 mol/L, from three waters round each.", "ωB97M-V": 114.4, "PBE0-D3(BJ)": 108.1, "r²SCAN-D4": 67.1, "LC-ωPBE-D3(BJ)": 142.8, "ωB97M-V in C-PCM": 113.6}], "agreement": {"margin": 4.0, "all methods": {"on_each_member's_sign": {"agree": 2, "disagree": 0}, "on_each_pair's_order": {"agree": 1, "disagree": 0}}, "PBE0-D3(BJ) against ωB97M-V": {"on_each_member's_sign": {"agree": 2, "disagree": 0}, "on_each_pair's_order": {"agree": 1, "disagree": 0}, "mean_difference": -7.75, "mean_absolute_difference_as_percent_of_the_mean_size": 5.9, "mean_absolute_difference_in_changes_between_members_as_percent_of_their_mean_size": 9.0}, "r²SCAN-D4 against ωB97M-V": {"on_each_member's_sign": {"agree": 2, "disagree": 0}, "on_each_pair's_order": {"agree": 1, "disagree": 0}, "mean_difference": -51.1, "mean_absolute_difference_as_percent_of_the_mean_size": 39.1, "mean_absolute_difference_in_changes_between_members_as_percent_of_their_mean_size": 23.1}, "LC-ωPBE-D3(BJ) against ωB97M-V": {"on_each_member's_sign": {"agree": 2, "disagree": 0}, "on_each_pair's_order": {"agree": 1, "disagree": 0}, "mean_difference": 27.8, "mean_absolute_difference_as_percent_of_the_mean_size": 21.3, "mean_absolute_difference_in_changes_between_members_as_percent_of_their_mean_size": 3.4}, "ωB97M-V in C-PCM against ωB97M-V": {"on_each_member's_sign": {"agree": 2, "disagree": 0}, "on_each_pair's_order": {"agree": 1, "disagree": 0}, "mean_difference": -3.75, "mean_absolute_difference_as_percent_of_the_mean_size": 2.9, "mean_absolute_difference_in_changes_between_members_as_percent_of_their_mean_size": 18.2}}}, {"quantity": "the path's highest free energy above the separate reactants at 25 °C, in kJ/mol", "methods_and_checks": ["Each cluster is a free molecule, whose name gives the bond that breaks after a dash, or as atoms 1 and 2 of its SMILES, and one step's rate isn't a film's etch rate. The functionals' values are def2-TZVPD single points by PySCF 2.15.1, in SMD water unless another continuum is named, on B3LYP-D4's structures, which a learned potential proposed, and with B3LYP-D4's vibrations. Any CCSD(T) is Psi4 1.11's DLPNO, with MP2's correction to the basis limit and ωB97M-V's solvation. The separate reactants are the cluster alone, and the etchant with its waters, each at 1 mol/L but for water, which is pure. Every method's barrier is along the path whose top is the lowest found by ωB97M-V, though it may start from a minimum beside that path, and every method's highest free energy is on that same path, which needn't be the lowest by the other methods. These calculations missed their check against measurements. ωB97M-V's barriers are 13 kJ/mol (17%) off on average for molecules in water, and order 49 of 53 clearly different pairs rightly, but its differences are about as far off as the measured ones are large. Against films' etch rates it's 27 kJ/mol (30%) off for Si, Ge and their compounds, and 44 (54%) too low for metals' oxides. It orders only 24 of 35 clear pairs of films rightly, and wrongly makes nitride faster than silica in dilute HF, and Ge slower than Si in H₂O₂.", "In our oxidations by peroxides, ωB97M-V is on average 14 kJ/mol (about 12% of the barrier) above CCSD(T) at 100 highest saddles whose O–O is over 1.7 Å, by up to 49, but on average level with it at 292 shorter ones. So a barrier with a long O–O is probably too high, and its choice between two mechanisms with unlike O–O lengths is unreliable.", "The products' complex is the lowest oxidised form that was found, which may lie further steps beyond the last saddle.", "The etchant's parts start together, and the cost of bringing them together from a dilute bath is left out."], "members": [{"member": "SiF₃–CH₃", "ωB97M-V": 146.8, "PBE0-D3(BJ)": 137.6, "r²SCAN-D4": 92.0, "LC-ωPBE-D3(BJ)": 174.1, "CCSD(T)": 149.9, "ωB97M-V in C-PCM": 140.1}, {"member": "SiF₃–CH₂SiH₃", "ωB97M-V": 110.7, "PBE0-D3(BJ)": 108.1, "r²SCAN-D4": 61.9, "LC-ωPBE-D3(BJ)": 142.8, "ωB97M-V in C-PCM": 104.4}], "agreement": {"margin": 4.0, "all methods": {"on_each_member's_sign": {"agree": 2, "disagree": 0}, "on_each_pair's_order": {"agree": 1, "disagree": 0}}, "PBE0-D3(BJ) against ωB97M-V": {"on_each_member's_sign": {"agree": 2, "disagree": 0}, "on_each_pair's_order": {"agree": 1, "disagree": 0}, "mean_difference": -5.9, "mean_absolute_difference_as_percent_of_the_mean_size": 4.6, "mean_absolute_difference_in_changes_between_members_as_percent_of_their_mean_size": 18.3}, "r²SCAN-D4 against ωB97M-V": {"on_each_member's_sign": {"agree": 2, "disagree": 0}, "on_each_pair's_order": {"agree": 1, "disagree": 0}, "mean_difference": -51.8, "mean_absolute_difference_as_percent_of_the_mean_size": 40.2, "mean_absolute_difference_in_changes_between_members_as_percent_of_their_mean_size": 16.6}, "LC-ωPBE-D3(BJ) against ωB97M-V": {"on_each_member's_sign": {"agree": 2, "disagree": 0}, "on_each_pair's_order": {"agree": 1, "disagree": 0}, "mean_difference": 29.7, "mean_absolute_difference_as_percent_of_the_mean_size": 23.1, "mean_absolute_difference_in_changes_between_members_as_percent_of_their_mean_size": 13.3}, "ωB97M-V in C-PCM against ωB97M-V": {"on_each_member's_sign": {"agree": 2, "disagree": 0}, "on_each_pair's_order": {"agree": 1, "disagree": 0}, "mean_difference": -6.5, "mean_absolute_difference_as_percent_of_the_mean_size": 5.0, "mean_absolute_difference_in_changes_between_members_as_percent_of_their_mean_size": 1.1}}}]}